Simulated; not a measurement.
{"title": "Native point defects in Al2Ti", "crystal": {"formula": "Al2Ti", "structure": "space group Cmmm", "space group": "Cmmm (65)", "r²SCAN conventional cell's edges in Å, and its angles": [3.914, 12.075, 3.991, 90.0, 90.0, 90.0]}, "method": "Plane-wave PAW DFT in our DFT code, in a periodic cell of 96 sites, at the perfect crystal's lattice at 0 K, with no spin–orbit coupling or zero-point energy. The learned potential PET-MAD proposed the starting structures, and gives none of the values. Structures and vibrations are r²SCAN's, without spin, with 0.25 eV of Gaussian smearing and k-points about 0.26 Å⁻¹ apart. Energies are single points on an interpolated mesh that is three times as fine, extrapolated from 0.15 eV of smearing to none, each with a search for lower electronic and magnetic states at 0.40 Å⁻¹. PBEsol and RPBE take those structures, scaled to their own volumes of the crystal. The smooth cutoff's middle is 360 eV in r²SCAN and 360 eV in the others. Each energy is corrected to zero pressure, by r²SCAN's stress and bulk modulus. The vibrations of 5 higher forms were run separately, in 10 minutes on an H100, and aren't among its listed runs.", "lab_check": "This method missed its lab check. The main method differed from the measured values of 12 energies of vacancies' formation and migration by 12% on average; 5 elements' activation energies of self-diffusion by 3% on average; 5 elements' diffusion coefficients at high temperatures by a factor of 6.9 on average (all too low); 7 tracers' activation energies in compounds by 27% on average (5 too high); and 4 tracers' diffusion coefficients in compounds by a factor of 110 on average (all too low). Those are in Al, Co, Cu, Mo, MoSi2, Ni2Si, Ni3Al, NiAl, TiAl and W, and we found no firm value for Ru, Rh or Ir. Only the compounds' tracers were outside our limits. Compounds were taken as exactly stoichiometric, though a slight excess of one element can move their energies by more than these misses.", "our_tests": "In r²SCAN, in five or six crystals of high symmetry, cells of over twice the size moved 24 single defects' formation energies by 2% on average (0.13 eV at most), and 10 vacancies' barriers by 2% (0.08 eV). One of those cells' 9 searches for an interstitial missed its lowest form, by 0.2 eV. Denser k-points moved such energies by under 1% on average, and prefactors by up to threefold. A second search, on another potential, repeated 20 of 20 defects' barriers, and VASP's single points differed on 13 by under 1% on average (0.04 eV at most). A search can still miss a lower form or route. ", "about": "Defects are dilute and in equilibrium, which a real film may be far from at 400 °C or less. All methods take their entropies from r²SCAN's classical harmonic vibrations, with any under 1.0 THz raised to that, and with an even thermal expansion to first order. Electrons' and spins' entropies are left out. A compound's formation energies are effective ones: the slope of the Arrhenius plot of a defect's number at 300 °C, at a fixed composition, which is about zero for the defect that holds an excess. An excess of either element is held in solution, though a real crystal may shed it as another phase. Lengths are in Å, volumes in Å³, charges in e and moments in μB. Bader charges are rough, and are left out where the program found their basins unstable.", "search": "Each unlike site's vacancy or antisite was shaken, and an extra atom was tried in the holes and as dumbbells. DFT relaxed the lowest few of each. A compound's vacancy may fall lower by taking in an atom of the other element, which isn't sought here.", "supercell": [[-7.8275, 0.0, 7.9828], [-7.8275, 0.0, -7.9828], [7.8275, -12.0748, 0.0]], "perfect crystal, in r²SCAN": {"Al": {"mean Bader charge": -0.43, "mean Bader volume": 17.3}, "Ti": {"mean Bader charge": 0.85, "mean Bader volume": 12.5}}, "sets of far-apart defects that keep the composition, eV": {"the vacancies of one formula unit": {"r²SCAN": 5.02, "PBEsol": 4.96, "RPBE": 4.42}, "one antisite of each kind": {"r²SCAN": 2.33, "PBEsol": 2.23, "RPBE": 2.13}, "Al's vacancy and interstitial": {"r²SCAN": 5.66, "PBEsol": 5.68, "RPBE": 5.18}, "Ti's vacancy and interstitial": {"r²SCAN": 5.72, "PBEsol": 5.65, "RPBE": 5.14}}, "defects": [{"defect": "Al vacancy", "stoichiometric": {"effective formation energy, eV": {"r²SCAN": 1.8, "PBEsol": 1.77, "RPBE": 1.58}, "log10 of its share of the sites at 400 °C": {"r²SCAN": -13.4, "PBEsol": -13.2, "RPBE": -11.8}}, "0.2 at.% more Al": {"effective formation energy, eV": {"r²SCAN": 2.19, "PBEsol": 2.14, "RPBE": 1.94}, "log10 of its share of the sites at 400 °C": {"r²SCAN": -15.4, "PBEsol": -15.0, "RPBE": -13.5}}, "0.2 at.% more Ti": {"effective formation energy, eV": {"r²SCAN": 1.41, "PBEsol": 1.39, "RPBE": 1.22}, "log10 of its share of the sites at 400 °C": {"r²SCAN": -11.5, "PBEsol": -11.4, "RPBE": -10.1}}, "r²SCAN relaxation volume": -3.3, "in r²SCAN": {"parts": [{"part": "Al vacancy", "site's multiplicity and symmetry": "2, mmm", "neighbours": {"Al": "4 at 2.73, 4 at 2.87", "Ti": "4 at 2.75"}, "neighbours in the perfect cell": {"Ti": "4 at 2.72", "Al": "4 at 2.80, 4 at 2.88"}, "neighbours' mean Bader charges": {"Al": -0.47, "Ti": 0.88}}]}, "structure": {"elements, in order": "Al63Ti32", "positions": [[-11.6862, 0.0, 1.9558], [-9.7844, -2.0767, 1.9756], [-1.9569, -9.9986, 1.9754], [-7.829, -6.0354, 0.0001], [-1.9569, -6.0373, -5.9885], [-7.8274, -8.1243, 1.9968], [-7.8252, -3.9526, 1.9991], [-5.8707, -0.0002, -3.9912], [-7.8829, -0.0008, -1.9556], [-5.8717, -2.0778, -1.9981], [1.9556, -9.9973, -1.9988], [-5.8926, -0.0004, -0.0001], [-7.8825, -0.0001, 1.9558], [-5.8716, -2.0776, 1.9988], [1.9557, -9.9972, 1.9986], [-5.8707, 0.0001, 3.9914], [-7.8266, 0.0003, 5.9858], [-5.8696, -2.0774, 5.984], [-5.8695, -9.997, -1.9985], [-3.9123, -6.0374, -3.9913], [-5.8703, -6.0375, -1.9981], [-3.9155, -8.1222, -1.999], [-3.9133, -3.9504, -1.997], [-3.9113, -6.0396, 0.0], [-5.8704, -6.0373, 1.9981], [-3.9157, -8.1223, 1.9992], [-3.9134, -3.9504, 1.997], [-3.9128, -6.0373, 3.9914], [1.9566, -6.0374, -1.9981], [-3.9139, -8.1243, 5.9861], [-3.9161, -3.9524, 5.9837], [-9.7845, 0.0002, 3.9923], [-3.9147, 0.0, -1.9969], [-1.9569, -2.0818, -1.9935], [-1.9569, -9.9925, 5.9893], [-1.9569, 0.0002, 0.0], [-3.9148, 0.0003, 1.997], [-1.9568, -2.0819, 1.9935], [-1.9569, -9.9926, -5.9892], [-9.7843, -0.0003, -3.9926], [-11.6861, -0.0001, -1.9559], [-9.7842, -2.0768, -1.9752], [-1.9569, -9.9985, -1.9756], [-0.0011, -6.0373, -3.9914], [-1.9567, -6.0375, -1.9943], [0.0021, -8.1223, -1.9992], [-0.0002, -3.9502, -1.997], [-0.0021, -6.0395, 0.0], [-1.9569, -6.0373, 1.9944], [0.002, -8.1222, 1.9993], [-0.0003, -3.9503, 1.997], [-0.0013, -6.0373, 3.9914], [-1.9571, -6.0374, 5.9886], [-7.8275, -8.1242, -1.9968], [-7.8253, -3.9526, -1.9989], [-13.6761, 0.0001, 0.0], [-7.8264, 0.0001, -5.9858], [-5.8695, -2.0775, -5.9845], [-5.8694, -9.9971, 1.9989], [3.915, -6.0353, 0.0], [1.9567, -6.0373, 1.9982], [-3.9138, -8.1243, -5.986], [-3.916, -3.9525, -5.9836], [-9.7846, -4.1232, -0.0001], [-1.9566, -7.9526, 0.0002], [-7.8158, -10.1897, 0.0002], [-7.8069, -1.9118, 0.0006], [-5.8706, -4.1485, -3.9913], [-5.8706, -7.9265, 3.9913], [-5.8707, -4.1516, -0.0003], [1.9555, -7.9238, 0.0003], [-5.8706, -4.148, 3.9915], [-5.8705, -7.9263, -3.9914], [-3.9088, -10.1867, -3.985], [-3.9091, -1.888, -3.9974], [-3.934, -10.1639, -0.0002], [-3.9251, -1.8848, 0.0004], [-3.9088, -10.1868, 3.9854], [-3.9088, -1.8876, 3.9974], [-1.9568, -4.143, -3.9945], [-1.957, -7.9313, 3.9886], [-1.9568, -4.1468, -0.0001], [-9.7843, -7.9275, 0.0001], [-1.9569, -4.143, 3.9948], [-1.9568, -7.9316, -3.9886], [-0.0051, -10.1871, -3.9848], [-7.8325, -1.8876, 3.9852], [0.0204, -10.1642, -0.0004], [0.0116, -1.8847, 0.0], [-0.0049, -10.1865, 3.985], [-7.8321, -1.8881, -3.9856], [1.9572, -4.1511, 0.0], [-5.8695, -7.9236, 0.0001], [3.9018, -10.1898, -0.0003], [-11.7617, -1.9112, -0.0001]]}}, {"defect": "Al vacancy", "stoichiometric": {"effective formation energy, eV": {"r²SCAN": 1.81, "PBEsol": 1.78, "RPBE": 1.61}, "log10 of its share of the sites at 400 °C": {"r²SCAN": -13.6, "PBEsol": -13.4, "RPBE": -12.2}}, "0.2 at.% more Al": {"effective formation energy, eV": {"r²SCAN": 2.2, "PBEsol": 2.15, "RPBE": 1.97}, "log10 of its share of the sites at 400 °C": {"r²SCAN": -15.5, "PBEsol": -15.2, "RPBE": -13.8}}, "0.2 at.% more Ti": {"effective formation energy, eV": {"r²SCAN": 1.42, "PBEsol": 1.41, "RPBE": 1.25}, "log10 of its share of the sites at 400 °C": {"r²SCAN": -11.7, "PBEsol": -11.6, "RPBE": -10.5}}, "r²SCAN relaxation volume": -3.5, "in r²SCAN": {"parts": [{"part": "Al vacancy", "site's multiplicity and symmetry": "2, mmm", "neighbours": {"Al": "4 at 2.73, 4 at 2.82", "Ti": "4 at 2.78"}, "neighbours in the perfect cell": {"Ti": "4 at 2.75", "Al": "4 at 2.80, 4 at 2.86"}, "neighbours' mean Bader charges": {"Al": -0.44, "Ti": 0.84}}]}}, {"defect": "Al vacancy", "stoichiometric": {"effective formation energy, eV": {"r²SCAN": 2.4, "PBEsol": 2.32, "RPBE": 2.11}, "log10 of its share of the sites at 400 °C": {"r²SCAN": -17.5, "PBEsol": -16.9, "RPBE": -15.4}}, "0.2 at.% more Al": {"effective formation energy, eV": {"r²SCAN": 2.78, "PBEsol": 2.69, "RPBE": 2.47}, "log10 of its share of the sites at 400 °C": {"r²SCAN": -19.4, "PBEsol": -18.7, "RPBE": -17.0}}, "0.2 at.% more Ti": {"effective formation energy, eV": {"r²SCAN": 2.01, "PBEsol": 1.94, "RPBE": 1.75}, "log10 of its share of the sites at 400 °C": {"r²SCAN": -15.5, "PBEsol": -15.1, "RPBE": -13.7}}, "r²SCAN relaxation volume": -2.7, "in r²SCAN": {"parts": [{"part": "Al vacancy", "site's multiplicity and symmetry": "4, m2m", "neighbours": {"Al": "2 at 2.65, 2 at 2.82, 2 at 2.84", "Ti": "4 at 2.83, 2 at 2.86"}, "neighbours in the perfect cell": {"Al": "2 at 2.71, 2 at 2.86, 2 at 2.88", "Ti": "4 at 2.80, 2 at 2.87"}, "neighbours' mean Bader charges": {"Al": -0.43, "Ti": 0.82}}]}}, {"defect": "Ti vacancy", "stoichiometric": {"effective formation energy, eV": {"r²SCAN": 1.42, "PBEsol": 1.43, "RPBE": 1.26}, "log10 of its share of the sites at 400 °C": {"r²SCAN": -10.5, "PBEsol": -10.5, "RPBE": -9.3}}, "0.2 at.% more Al": {"effective formation energy, eV": {"r²SCAN": 0.64, "PBEsol": 0.68, "RPBE": 0.54}, "log10 of its share of the sites at 400 °C": {"r²SCAN": -6.7, "PBEsol": -6.9, "RPBE": -5.9}}, "0.2 at.% more Ti": {"effective formation energy, eV": {"r²SCAN": 2.2, "PBEsol": 2.17, "RPBE": 1.97}, "log10 of its share of the sites at 400 °C": {"r²SCAN": -14.4, "PBEsol": -14.2, "RPBE": -12.6}}, "r²SCAN relaxation volume": -3.2, "in r²SCAN": {"parts": [{"part": "Ti vacancy", "neighbours": {"Al": "2 at 2.63, 2 at 2.70, 4 at 2.78, 2 at 2.85", "Ti": "2 at 3.00"}, "neighbours in the perfect cell": {"Al": "2 at 2.72, 2 at 2.75, 4 at 2.80, 2 at 2.87", "Ti": "2 at 2.99"}, "neighbours' mean Bader charges": {"Al": -0.36, "Ti": 0.85}}]}, "structure": {"elements, in order": "Al64Ti31", "positions": [[-9.7843, -0.0349, 0.0], [-11.7512, -0.0033, 1.9884], [-9.7843, -2.0924, 1.9782], [-1.9568, -9.997, 1.9903], [-7.8781, -5.9561, 0.0], [-1.9568, -5.9961, -6.0085], [-7.8355, -8.1078, 1.9948], [-7.8391, -3.9659, 1.981], [-5.8706, -0.0096, -3.9914], [-7.8174, -0.0032, -1.9885], [-5.8647, -2.0935, -1.9932], [1.9637, -9.9904, -1.9971], [-5.8533, 0.0069, 0.0], [-7.8174, -0.0033, 1.9884], [-5.8647, -2.0935, 1.9931], [1.9638, -9.9904, 1.997], [-5.8706, -0.0096, 3.9914], [-7.8313, -0.0019, 5.9802], [-5.8765, -2.0935, 5.9896], [-5.8774, -9.9904, -1.997], [-3.9075, -6.0368, -3.9992], [-5.8781, -6.0324, -1.9896], [-3.918, -8.1241, -1.993], [-3.9133, -3.9573, -1.9982], [-3.9161, -6.0434, 0.0], [-5.8781, -6.0324, 1.9896], [-3.918, -8.1241, 1.993], [-3.9133, -3.9573, 1.9982], [-3.9075, -6.0368, 3.9992], [1.9644, -6.0324, -1.9896], [-3.9056, -8.1077, 5.988], [-3.9021, -3.966, 6.0017], [-9.7843, -0.008, 3.975], [-3.9098, -0.0019, -2.0026], [-1.9568, -2.0849, -1.9975], [-1.9568, -9.9839, 5.9805], [-1.9568, 0.0055, 0.0], [-3.9098, -0.0019, 2.0025], [-1.9569, -2.0848, 1.9975], [-1.9569, -9.9839, -5.9805], [-9.7843, -0.008, -3.975], [-11.7512, -0.0033, -1.9885], [-9.7843, -2.0924, -1.9784], [-1.9569, -9.997, -1.9903], [-0.0062, -6.0368, -3.9992], [-1.9569, -6.0462, -1.9952], [0.0043, -8.1241, -1.993], [-0.0004, -3.9573, -1.9982], [0.0024, -6.0434, 0.0], [-1.9569, -6.0462, 1.9952], [0.0043, -8.1241, 1.993], [-0.0004, -3.9573, 1.9982], [-0.0062, -6.0368, 3.9992], [-1.9569, -5.996, 6.0085], [-7.8355, -8.1077, -1.9947], [-7.8391, -3.9659, -1.981], [-13.7153, 0.0068, 0.0], [-7.8313, -0.0019, -5.9803], [-5.8764, -2.0935, -5.9897], [-5.8774, -9.9904, 1.997], [3.9644, -5.9561, 0.0], [1.9644, -6.0324, 1.9896], [-3.9056, -8.1077, -5.988], [-3.902, -3.966, -6.0017], [-1.9569, -7.9327, 0.0], [-7.8316, -10.1744, 0.0], [-7.8027, -1.8928, 0.0], [-5.8705, -4.149, -3.9914], [-5.8706, -7.9166, 3.9914], [-5.8545, -4.1445, 0.0], [1.9632, -7.9273, 0.0], [-5.8706, -4.149, 3.9914], [-5.8706, -7.9166, -3.9914], [-3.9139, -10.1866, -3.9849], [-3.9085, -1.9071, -4.0137], [-3.9165, -10.1937, 0.0], [-3.9113, -1.8874, 0.0], [-3.9139, -10.1866, 3.9849], [-3.9086, -1.907, 4.0137], [-1.9569, -4.1472, -3.9792], [-1.9568, -7.9427, 3.983], [-1.9568, -4.1527, 0.0], [-9.7843, -7.9049, 0.0], [-1.9569, -4.1472, 3.9791], [-1.9569, -7.9427, -3.983], [0.0002, -10.1866, -3.985], [-7.8326, -1.907, 3.969], [0.0028, -10.1937, 0.0], [-0.0025, -1.8875, 0.0], [0.0003, -10.1866, 3.9849], [-7.8326, -1.907, -3.9691], [1.9408, -4.1446, 0.0], [-5.877, -7.9273, 0.0], [3.9179, -10.1743, 0.0], [-11.7659, -1.8929, 0.0]]}}, {"defect": "Al on Ti's site", "stoichiometric": {"effective formation energy, eV": {"r²SCAN": 1.17, "PBEsol": 1.12, "RPBE": 1.07}, "log10 of its share of the sites at 400 °C": {"r²SCAN": -8.5, "PBEsol": -8.1, "RPBE": -7.8}}, "0.2 at.% more Al": {"effective formation energy, eV": {"r²SCAN": 0.0, "PBEsol": 0.0, "RPBE": 0.0}, "log10 of its share of the sites at 400 °C": {"r²SCAN": -2.7, "PBEsol": -2.7, "RPBE": -2.7}}, "0.2 at.% more Ti": {"effective formation energy, eV": {"r²SCAN": 2.33, "PBEsol": 2.24, "RPBE": 2.15}, "log10 of its share of the sites at 400 °C": {"r²SCAN": -14.3, "PBEsol": -13.6, "RPBE": -12.8}}, "r²SCAN relaxation volume": 0.8, "in r²SCAN": {"parts": [{"part": "Al on Ti's site", "neighbours": {"Al": "2 at 2.76, 4 at 2.81, 4 at 2.86", "Ti": "2 at 2.79"}, "Bader charge": 0.05, "Bader volume": 15.6}]}, "structure": {"elements, in order": "Al65Ti31", "positions": [[-9.7843, -0.0072, 0.0], [-11.7466, 0.0014, 1.9934], [-9.7842, -2.0598, 2.0363], [-1.9568, -9.9963, 1.9973], [-7.8277, -6.0133, -0.0001], [-1.9569, -5.9958, -6.0021], [-7.8293, -8.114, 1.9913], [-7.8251, -3.9622, 2.0121], [-5.8706, -0.0047, -3.9915], [-7.822, 0.0015, -1.9936], [-5.8693, -2.0909, -1.9908], [1.9592, -9.9945, -1.9976], [-5.8682, -0.0039, 0.0], [-7.822, 0.0015, 1.9935], [-5.8693, -2.0909, 1.9907], [1.9592, -9.9946, 1.9976], [-5.8706, -0.0047, 3.9914], [-7.826, -0.0022, 5.9849], [-5.8718, -2.091, 5.992], [-5.873, -9.9946, -1.9976], [-3.9112, -6.0403, -3.9925], [-5.8735, -6.0359, -1.9903], [-3.9136, -8.1265, -1.9986], [-3.9157, -3.9585, -1.9957], [-3.9136, -6.0484, 0.0], [-5.8736, -6.0359, 1.9902], [-3.9137, -8.1265, 1.9986], [-3.9157, -3.9585, 1.9956], [-3.9112, -6.0403, 3.9924], [1.9598, -6.0359, -1.9903], [-3.9118, -8.114, 5.9915], [-3.9159, -3.9624, 5.9708], [-9.7843, 0.0046, 3.9896], [-3.9151, -0.0022, -1.9979], [-1.9568, -2.0844, -1.9944], [-1.9568, -9.9818, 5.9896], [-1.9568, 0.0029, 0.0], [-3.9151, -0.0023, 1.9978], [-1.9568, -2.0844, 1.9943], [-1.9568, -9.9819, -5.9896], [-9.7843, 0.0046, -3.9897], [-11.7466, 0.0014, -1.9935], [-9.7842, -2.0599, -2.0363], [-1.9568, -9.9963, -1.9974], [-0.0025, -6.0404, -3.9924], [-1.9569, -6.0514, -1.9921], [-0.0001, -8.1265, -1.9987], [0.002, -3.9586, -1.9957], [-0.0001, -6.0484, 0.0], [-1.9569, -6.0514, 1.9921], [0.0, -8.1265, 1.9986], [0.002, -3.9585, 1.9957], [-0.0026, -6.0404, 3.9924], [-1.957, -5.9958, 6.002], [-7.8294, -8.1139, -1.9913], [-7.8252, -3.9623, -2.0121], [-13.7003, -0.004, 0.0], [-7.826, -0.0023, -5.985], [-5.8718, -2.091, -5.992], [-5.8729, -9.9946, 1.9975], [3.9141, -6.0128, -0.0001], [1.9598, -6.0358, 1.9902], [-3.9118, -8.114, -5.9915], [-3.916, -3.9624, -5.9708], [-9.784, -3.9234, 0.0001], [-1.9568, -7.935, 0.0], [-7.829, -10.1829, 0.0], [-7.8494, -1.9068, -0.0001], [-5.8706, -4.1526, -3.9914], [-5.8705, -7.9174, 3.9914], [-5.8408, -4.1448, -0.0001], [1.9484, -7.9411, 0.0], [-5.8706, -4.1526, 3.9914], [-5.8705, -7.9174, -3.9914], [-3.9146, -10.1852, -3.9919], [-3.9096, -1.8995, -4.0056], [-3.9177, -10.1881, 0.0], [-3.9123, -1.8885, -0.0001], [-3.9146, -10.1852, 3.9918], [-3.9096, -1.8995, 4.0057], [-1.9568, -4.1582, -3.9507], [-1.9569, -7.9323, 3.9946], [-1.9568, -4.1571, 0.0], [-9.7844, -7.9149, 0.0], [-1.9568, -4.1582, 3.9506], [-1.9569, -7.9324, -3.9948], [0.0009, -10.1852, -3.992], [-7.8315, -1.8994, 3.9771], [0.004, -10.1881, 0.0], [-0.0014, -1.8886, 0.0], [0.0009, -10.1852, 3.9919], [-7.8315, -1.8994, -3.9771], [1.9268, -4.1449, -0.0001], [-5.8621, -7.9411, -0.0001], [3.9153, -10.1829, 0.0], [-11.7191, -1.9074, 0.0]]}}, {"defect": "Ti on Al's site", "stoichiometric": {"effective formation energy, eV": {"r²SCAN": 1.16, "PBEsol": 1.11, "RPBE": 1.06}, "log10 of its share of the sites at 400 °C": {"r²SCAN": -8.5, "PBEsol": -8.2, "RPBE": -7.8}}, "0.2 at.% more Al": {"effective formation energy, eV": {"r²SCAN": 2.33, "PBEsol": 2.23, "RPBE": 2.13}, "log10 of its share of the sites at 400 °C": {"r²SCAN": -14.3, "PBEsol": -13.6, "RPBE": -12.9}}, "0.2 at.% more Ti": {"effective formation energy, eV": {"r²SCAN": 0.0, "PBEsol": -0.01, "RPBE": -0.01}, "log10 of its share of the sites at 400 °C": {"r²SCAN": -2.7, "PBEsol": -2.7, "RPBE": -2.7}}, "r²SCAN relaxation volume": 3.6, "in r²SCAN": {"parts": [{"part": "Ti on Al's site", "site's multiplicity and symmetry": "2, mmm", "neighbours": {"Al": "4 at 2.77, 4 at 2.85", "Ti": "4 at 2.78"}, "Bader charge": 0.77, "Bader volume": 12.5, "moment": 0.88}]}, "structure": {"elements, in order": "Al63Ti33", "positions": [[-11.7195, 0.0, 1.9817], [-9.7841, -2.0419, 1.9896], [-1.9567, -10.0335, 1.9891], [-7.8324, -6.0276, 0.0], [-1.9571, -6.0326, -5.988], [-7.8306, -8.1171, 1.9955], [-7.8272, -3.9494, 2.0029], [-5.8705, 0.0002, -3.991], [-7.8496, -0.0005, -1.9815], [-5.8646, -2.0791, -2.0041], [1.9629, -9.9955, -2.0043], [-5.8559, 0.0001, -0.0004], [-7.8488, 0.0004, 1.9816], [-5.8645, -2.0792, 2.0041], [1.9629, -9.9954, 2.0043], [-5.8704, 0.0002, 3.9916], [-7.8346, 0.0, 5.9888], [-5.8765, -2.0792, 5.9786], [-5.8767, -9.9953, -2.0042], [-3.9094, -6.0375, -3.9912], [-5.8706, -6.0373, -1.9953], [-3.9136, -8.1259, -2.0026], [-3.9106, -3.9575, -1.9959], [-3.9085, -6.0472, -0.0002], [-5.8705, -6.0372, 1.9952], [-3.9138, -8.1256, 2.0025], [-3.9106, -3.9575, 1.9958], [-3.9095, -6.0373, 3.9912], [1.9567, -6.0374, -1.9954], [-3.911, -8.1171, 5.987], [-3.9138, -3.9489, 5.9799], [-9.7843, 0.0001, 3.9834], [-3.9062, -0.0001, -1.9939], [-1.9569, -2.0847, -1.9922], [-1.9569, -9.9899, 5.9908], [-1.9567, 0.0001, 0.0], [-3.9067, 0.0004, 1.9937], [-1.9568, -2.0845, 1.9919], [-1.957, -9.9899, -5.9911], [-9.7843, 0.0, -3.9851], [-11.719, 0.0, -1.9815], [-9.7841, -2.0408, -1.9894], [-1.9567, -10.0347, -1.9891], [-0.0042, -6.0375, -3.9914], [-1.9566, -6.0422, -1.9948], [-0.0001, -8.1261, -2.0027], [-0.0031, -3.9574, -1.9959], [-0.0049, -6.0473, 0.0], [-1.9568, -6.042, 1.9947], [0.0002, -8.1258, 2.0028], [-0.0031, -3.9574, 1.9957], [-0.0045, -6.0374, 3.9914], [-1.9572, -6.0325, 5.988], [-7.8306, -8.117, -1.9957], [-7.8275, -3.949, -2.0028], [-13.7121, 0.0001, -0.0004], [-7.834, 0.0003, -5.989], [-5.8766, -2.0792, -5.9787], [-5.8763, -9.9952, 2.0042], [3.9182, -6.0273, 0.0], [1.9566, -6.0372, 1.9954], [-3.9109, -8.1171, -5.9873], [-3.9142, -3.9491, -5.9797], [-9.7847, -4.1171, 0.0001], [-1.9564, -7.9584, 0.0], [-7.8268, -10.1833, 0.0], [-7.7741, -1.9141, 0.0011], [-5.8708, -4.1534, -3.9912], [-5.8706, -7.9216, 3.9912], [-5.8688, -4.1508, -0.0002], [1.9583, -7.9238, 0.0001], [-5.8707, -4.1532, 3.9914], [-5.8705, -7.9214, -3.9913], [-3.9232, -10.1816, -4.0069], [-3.9238, -1.893, -3.9756], [-3.9669, -10.1614, -0.0001], [-3.9139, -1.8913, 0.0002], [-3.923, -10.1818, 4.0071], [-3.9235, -1.8926, 3.9753], [-1.9567, -4.1354, -3.9984], [-1.9572, -7.9392, 3.9845], [-1.9568, -4.1534, -0.0003], [-9.7845, -7.9209, -0.0001], [-1.9568, -4.135, 3.9985], [-1.957, -7.9396, -3.9846], [0.0094, -10.1819, -4.007], [-7.8176, -1.8927, 4.0069], [0.0535, -10.1617, -0.0002], [0.0006, -1.8912, 0.0001], [0.0095, -10.1816, 4.0072], [-7.8174, -1.8926, -4.0078], [1.9551, -4.1507, -0.0001], [-5.8721, -7.9237, 0.0], [3.913, -10.1832, -0.0003], [-11.7943, -1.9138, 0.0002], [-9.784, -0.0004, 0.0008]]}}, {"defect": "Ti on Al's site", "stoichiometric": {"effective formation energy, eV": {"r²SCAN": 1.4, "PBEsol": 1.33, "RPBE": 1.27}, "log10 of its share of the sites at 400 °C": {"r²SCAN": -10.1, "PBEsol": -9.6, "RPBE": -9.2}}, "0.2 at.% more Al": {"effective formation energy, eV": {"r²SCAN": 2.56, "PBEsol": 2.45, "RPBE": 2.34}, "log10 of its share of the sites at 400 °C": {"r²SCAN": -15.9, "PBEsol": -15.0, "RPBE": -14.2}}, "0.2 at.% more Ti": {"effective formation energy, eV": {"r²SCAN": 0.23, "PBEsol": 0.2, "RPBE": 0.19}, "log10 of its share of the sites at 400 °C": {"r²SCAN": -4.3, "PBEsol": -4.2, "RPBE": -4.1}}, "r²SCAN relaxation volume": 4.4, "in r²SCAN": {"parts": [{"part": "Ti on Al's site", "site's multiplicity and symmetry": "2, mmm", "neighbours": {"Al": "4 at 2.78, 4 at 2.82", "Ti": "4 at 2.78"}, "Bader charge": 0.73, "Bader volume": 12.6, "moment": 1.07}]}}, {"defect": "Ti on Al's site", "stoichiometric": {"effective formation energy, eV": {"r²SCAN": 1.48, "PBEsol": 1.32, "RPBE": 1.26}, "log10 of its share of the sites at 400 °C": {"r²SCAN": -10.5, "PBEsol": -9.3, "RPBE": -8.9}}, "0.2 at.% more Al": {"effective formation energy, eV": {"r²SCAN": 2.65, "PBEsol": 2.44, "RPBE": 2.34}, "log10 of its share of the sites at 400 °C": {"r²SCAN": -16.3, "PBEsol": -14.7, "RPBE": -13.9}}, "0.2 at.% more Ti": {"effective formation energy, eV": {"r²SCAN": 0.32, "PBEsol": 0.2, "RPBE": 0.19}, "log10 of its share of the sites at 400 °C": {"r²SCAN": -4.7, "PBEsol": -3.9, "RPBE": -3.8}}, "r²SCAN relaxation volume": 3.8, "in r²SCAN": {"parts": [{"part": "Ti on Al's site", "site's multiplicity and symmetry": "4, m2m", "neighbours": {"Al": "2 at 2.72, 4 at 2.84", "Ti": "4 at 2.82, 2 at 2.85"}, "Bader charge": 0.64, "Bader volume": 13.3}]}}, {"defect": "Al interstitial", "stoichiometric": {"effective formation energy, eV": {"r²SCAN": 3.86, "PBEsol": 3.91, "RPBE": 3.6}, "log10 of its share of the sites at 400 °C": {"r²SCAN": -27.3, "PBEsol": -27.6, "RPBE": -25.3}}, "0.2 at.% more Al": {"effective formation energy, eV": {"r²SCAN": 3.47, "PBEsol": 3.54, "RPBE": 3.24}, "log10 of its share of the sites at 400 °C": {"r²SCAN": -25.3, "PBEsol": -25.8, "RPBE": -23.6}}, "0.2 at.% more Ti": {"effective formation energy, eV": {"r²SCAN": 4.25, "PBEsol": 4.29, "RPBE": 3.96}, "log10 of its share of the sites at 400 °C": {"r²SCAN": -29.2, "PBEsol": -29.5, "RPBE": -27.0}}, "r²SCAN relaxation volume": 23.1, "in r²SCAN": {"parts": [{"part": "Al interstitial", "neighbours": {"Al": "1 at 2.34, 2 at 2.43, 2 at 2.48, 1 at 2.75", "Ti": "4 at 2.85"}}], "dumbbell": "Al and Al share Al's site, 2.34 Å apart along about ⟨100⟩.", "other atoms far off any site, with that distance": [["Al", 1.16]]}, "structure": {"elements, in order": "Al65Ti32", "positions": [[-9.712, -0.0001, -0.2831], [-9.7026, -2.3281, 1.9956], [-1.8752, -9.7467, 1.9957], [-7.8275, -6.0375, -0.0108], [-1.9665, -6.0421, -5.9871], [-7.8778, -8.0621, 1.9956], [-7.7768, -4.0133, 1.9957], [-5.9435, 0.0, -3.7121], [-7.8268, 0.0001, -1.9961], [-5.8526, -2.1094, -1.9951], [1.9748, -9.9654, -1.9951], [-5.8686, 0.0, 0.0019], [-7.8152, 0.0, 1.9957], [-5.8746, -2.086, 1.9957], [1.9529, -9.9888, 1.9957], [-5.8686, 0.0, 3.9894], [-7.8267, 0.0, 5.9875], [-5.8526, -2.1093, 5.9865], [-5.8525, -9.9653, -1.9963], [-3.9138, -6.0485, -3.9843], [-5.8693, -6.0374, -1.9957], [-3.9138, -8.1284, -1.9756], [-3.9139, -3.9463, -2.0158], [-3.9138, -6.0261, -0.0071], [-5.861, -6.0329, 1.9957], [-3.9141, -8.0766, 1.9957], [-3.9137, -3.9527, 1.9957], [-3.9138, -6.0262, 3.9984], [1.9582, -6.0374, -1.9958], [-3.9139, -8.1285, 5.9669], [-3.9139, -3.9463, 6.0071], [-9.712, 0.0001, 4.2746], [-3.9145, 0.0, -1.9566], [-1.975, -2.1098, -1.9946], [-1.9751, -9.965, 5.988], [-1.9589, 0.0, 0.002], [-3.914, 0.0, 1.9956], [-1.953, -2.0855, 1.9957], [-1.953, -9.9892, -5.9871], [-9.7864, 0.0, -3.9935], [-11.7419, 0.0, -2.0348], [-9.8025, -2.1097, -1.9969], [-1.9751, -9.965, -1.9967], [0.0001, -6.0376, -3.9807], [-1.9582, -6.0373, -1.9957], [0.0001, -8.1155, -1.9957], [0.0001, -3.9592, -1.9958], [0.0001, -6.0372, -0.0108], [-1.9664, -6.0326, 1.9956], [0.0507, -8.0614, 1.9957], [-0.0504, -4.0126, 1.9957], [0.0001, -6.0372, 4.0021], [-1.9582, -6.0373, 5.9871], [-7.8273, -8.1155, -1.9958], [-7.8275, -3.9592, -1.9957], [-13.7709, 0.0001, -0.2792], [-7.8358, 0.0002, -5.9871], [-5.9526, -2.3249, -5.987], [-5.9527, -9.7499, 1.9956], [3.9136, -6.0486, -0.0071], [1.9665, -6.0419, 1.9956], [-3.9137, -8.122, -5.9872], [-3.9142, -3.9983, -5.9871], [-10.5661, 0.0, 1.9957], [-12.9044, 0.0, 1.9957], [-9.7823, -4.1793, -0.0142], [-1.9546, -7.8952, -0.0143], [-7.8434, -10.1681, -0.0088], [-7.8123, -1.9062, -0.0088], [-5.8729, -4.179, -3.9774], [-5.8727, -7.8961, 4.0052], [-5.8628, -4.1462, -0.0151], [1.9647, -7.9287, -0.0151], [-5.8628, -4.1462, 4.0064], [-5.8626, -7.9286, -3.9764], [-3.9138, -10.1803, -4.0224], [-3.913, -1.7929, -4.114], [-3.913, -10.282, 0.1228], [-3.9139, -1.8945, 0.0309], [-3.9134, -10.282, 3.8687], [-3.9139, -1.8944, 3.9604], [-1.9546, -4.1794, -3.9772], [-1.9545, -7.8952, 4.0056], [-1.9647, -4.1461, -0.0151], [-9.7923, -7.9286, -0.0152], [-1.9648, -4.1462, 4.0064], [-1.9648, -7.9286, -3.9763], [-0.0159, -10.1681, -3.9827], [-7.8124, -1.9061, 4.0], [0.0151, -10.1685, -0.0086], [-0.0157, -1.9065, -0.0085], [0.0153, -10.1685, 4.0001], [-7.8433, -1.9064, -3.9828], [1.9547, -4.1789, -0.014], [-5.8728, -7.8958, -0.0138], [3.9137, -10.1803, 0.0309], [-11.7407, -1.793, 0.1227]]}}, {"defect": "Al interstitial", "stoichiometric": {"effective formation energy, eV": {"r²SCAN": 3.94, "PBEsol": 3.96, "RPBE": 3.65}, "log10 of its share of the sites at 400 °C": {"r²SCAN": -27.6, "PBEsol": -27.8, "RPBE": -25.5}}, "0.2 at.% more Al": {"effective formation energy, eV": {"r²SCAN": 3.55, "PBEsol": 3.59, "RPBE": 3.3}, "log10 of its share of the sites at 400 °C": {"r²SCAN": -25.7, "PBEsol": -26.0, "RPBE": -23.8}}, "0.2 at.% more Ti": {"effective formation energy, eV": {"r²SCAN": 4.32, "PBEsol": 4.34, "RPBE": 4.01}, "log10 of its share of the sites at 400 °C": {"r²SCAN": -29.5, "PBEsol": -29.6, "RPBE": -27.1}}, "r²SCAN relaxation volume": 23.4, "in r²SCAN": {"parts": [{"part": "Al interstitial", "neighbours": {"Al": "1 at 2.32, 2 at 2.42, 2 at 2.48, 1 at 2.82", "Ti": "4 at 2.82"}}], "dumbbell": "Al and Al share Al's site, 2.32 Å apart along about ⟨001⟩.", "other atoms far off any site, with that distance": [["Al", 1.16]]}}, {"defect": "Ti interstitial", "stoichiometric": {"effective formation energy, eV": {"r²SCAN": 4.3, "PBEsol": 4.22, "RPBE": 3.89}, "log10 of its share of the sites at 400 °C": {"r²SCAN": -30.3, "PBEsol": -29.7, "RPBE": -27.2}}, "0.2 at.% more Al": {"effective formation energy, eV": {"r²SCAN": 5.08, "PBEsol": 4.97, "RPBE": 4.6}, "log10 of its share of the sites at 400 °C": {"r²SCAN": -34.1, "PBEsol": -33.3, "RPBE": -30.6}}, "0.2 at.% more Ti": {"effective formation energy, eV": {"r²SCAN": 3.52, "PBEsol": 3.47, "RPBE": 3.17}, "log10 of its share of the sites at 400 °C": {"r²SCAN": -26.4, "PBEsol": -26.1, "RPBE": -23.8}}, "r²SCAN relaxation volume": 27.7, "in r²SCAN": {"parts": [{"part": "Ti interstitial", "neighbours": {"Al": "4 at 2.42, 2 at 2.45"}}]}, "structure": {"elements, in order": "Al64Ti33", "positions": [[-11.7917, 0.0, 2.0327], [-9.7843, -2.1291, 2.0196], [-1.9569, -9.9458, 2.0197], [-7.8195, -6.0536, 0.0072], [-1.9568, -6.0375, -5.9871], [-7.8226, -8.1254, 2.0041], [-7.8225, -3.9495, 1.9873], [-5.8279, -0.0001, -4.0544], [-7.3656, -0.0001, -1.9957], [-5.8386, -2.1497, -1.9958], [1.9888, -9.9253, -1.9958], [-5.8278, -0.0001, 0.063], [-7.777, 0.0, 2.0327], [-5.8705, -2.09, 1.9956], [1.957, -9.985, 1.9957], [-5.9135, -0.0001, 3.9281], [-7.8094, -0.0001, 5.987], [-5.9029, -2.1499, 5.987], [-5.9029, -9.9251, -1.9958], [-3.9216, -6.0213, -3.9988], [-5.8705, -6.0375, -1.9958], [-3.9545, -8.0431, -1.9957], [-3.9009, -3.9696, -1.9958], [-3.9216, -6.0213, 0.0072], [-5.8706, -6.0374, 1.9957], [-3.9186, -8.1254, 1.9872], [-3.9186, -3.9496, 2.0042], [-3.9216, -6.0536, 3.9841], [1.9569, -6.0375, -1.9958], [-3.9009, -8.1053, 5.9869], [-3.9545, -4.0318, 5.987], [-9.7844, -0.0001, 3.9908], [-3.932, -0.0001, -1.9958], [-1.9569, -2.0774, -1.9959], [-1.9569, -9.9975, 5.9869], [-1.957, -0.0001, 0.0005], [-3.9643, 0.0, 1.9585], [-1.9569, -2.1292, 1.9716], [-1.9569, -9.9458, -6.0111], [-9.7842, -0.0002, -4.4255], [-12.2042, -0.0002, -1.9957], [-9.7842, -2.4527, -1.9956], [-1.9567, -9.6221, -1.9956], [0.0079, -6.0214, -3.9988], [-1.9569, -6.0136, -1.9958], [0.0409, -8.0431, -1.9957], [-0.0128, -3.9697, -1.9958], [0.0079, -6.0214, 0.0073], [-1.9568, -6.0374, 1.9957], [0.005, -8.1255, 1.9872], [0.0049, -3.9495, 2.0041], [0.0079, -6.0536, 3.9841], [-1.9569, -6.0614, 5.987], [-7.8402, -8.1053, -1.9958], [-7.7866, -4.0318, -1.9957], [-13.741, -0.0001, 0.0632], [-7.7769, 0.0, -6.0243], [-5.8706, -2.09, -5.9872], [-5.8706, -9.985, 1.9956], [3.9059, -6.0536, 0.0072], [1.9569, -6.0374, 1.9957], [-3.9185, -8.1254, -5.9787], [-3.9186, -3.9496, -5.9956], [-9.7843, -0.0001, 0.4333], [-9.7843, -4.2195, 0.0326], [-1.9568, -7.8555, 0.0327], [-7.8407, -10.1647, -0.0218], [-7.8986, -1.8322, -0.0781], [-5.8637, -4.1543, -4.0044], [-5.8637, -7.9206, 3.9783], [-5.8637, -4.1542, 0.0129], [1.9638, -7.9207, 0.013], [-5.8774, -4.1543, 3.9784], [-5.8774, -7.9206, -4.0045], [-3.8425, -10.2428, -3.9128], [-3.9007, -1.9103, -3.97], [-3.8427, -10.2427, -0.0784], [-3.9006, -1.9103, -0.0217], [-3.9007, -10.1646, 4.0129], [-3.8426, -1.8321, 4.0697], [-1.9568, -4.1424, -4.0056], [-1.9568, -7.9326, 3.9771], [-1.9568, -4.1423, 0.014], [-9.7843, -7.9326, 0.014], [-1.9568, -4.2195, 3.9589], [-1.9569, -7.8554, -4.024], [-0.0714, -10.2427, -3.9131], [-7.8407, -1.9102, 4.0127], [-0.0712, -10.2426, -0.0783], [-0.0133, -1.9103, -0.0217], [-0.0132, -10.1647, 4.0129], [-7.8987, -1.8321, -3.9133], [1.95, -4.1543, 0.0129], [-5.8774, -7.9207, 0.013], [3.9269, -10.1646, -0.0219], [-11.6702, -1.8321, -0.0782], [-9.785, 0.0, -1.9962]]}}], "doubts": ["Some of these results are doubtful; see the notes after them."], "notes_on_the_results": {"doubts": ["The search found other magnetic states, lower by up to 0.08 eV in r²SCAN. Their energies are used, but their structures weren't relaxed again. r²SCAN tends to overstate metals' magnetism."]}, "run_times": ["r²SCAN relaxation of the crystal, and its stresses in each functional, in our DFT code (6 atoms): 134 s on 16 vCPUs (AMD EPYC).", "r²SCAN relaxation in our DFT code, 13 runs (95 to 97 atoms): 17 to 72 s each on 16 vCPUs (AMD EPYC).", "r²SCAN single point, with a search for lower electronic states, in our DFT code, 9 runs (95 to 96 atoms): 186 to 518 s each on 16 vCPUs (AMD EPYC, Intel Xeon).", "PBEsol single point, with a search for lower electronic states, in our DFT code, 9 runs (95 to 96 atoms): 102 to 182 s each on 16 vCPUs (AMD EPYC, Intel Xeon).", "RPBE single point, with a search for lower electronic states, in our DFT code, 9 runs (95 to 96 atoms): 107 to 219 s each on 16 vCPUs (AMD EPYC, Intel Xeon).", "r²SCAN vibrations in our DFT code, 8 runs (95 to 97 atoms): 11 to 104 s each on one H200.", "search for forms on a learned potential, 6 runs (95 to 97 atoms): 36 to 316 s each on 16 vCPUs (AMD EPYC, Intel Xeon).", "r²SCAN single points on proposed structures in our DFT code, 6 runs (95 to 97 atoms): 22 to 78 s each on 16 vCPUs (AMD EPYC).", "r²SCAN single point, with a search for lower electronic states, in our DFT code, 3 runs (97 atoms): 15 to 21 s each on one H200.", "PBEsol single point, with a search for lower electronic states, in our DFT code, 3 runs (97 atoms): 12 to 17 s each on one H200.", "RPBE single point, with a search for lower electronic states, in our DFT code, 3 runs (97 atoms): 11 to 14 s each on one H200."]}